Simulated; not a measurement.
{"formula": "Gd5O4(TeO3)2Br3", "space_group": "C2/m", "property": "orbital make-up of the electronic states", "method": {"name": "r²SCAN, with Löwdin's projections of the states", "program": "our DFT code", "known_error": "In our tests on 61 crystals, our DFT code and VASP agreed within 0.05 eV on a centre and 1 point on a share nine times in ten, but another choice of orbitals often changes a share by 10 to 60% of itself, and typically moves a centre by 0.1 eV, or by 0.3 for an early metal's d and 0.7 for a metal's p."}, "notes": ["Our DFT code projects the states on free atoms' orbitals, made orthogonal by Löwdin's method, and our own script averages over energy, so counts and shares are approximate.", "A shell's centre is the mean energy of the middle 80% of its filled states, over all its element's atoms, and its marks are the means around their 10% and 90% points. Its count includes its share of the bonds, so a formally empty shell has one too.", "What a shell has below the lowest energy that is counted, as in the 2s bands of N, O and F, is left out, so its count can be short.", "r²SCAN puts Gd's filled 4f states about 3 eV too high, and its empty ones too low.", "Energies are from the valence-band top, and states are counted down to −12 eV, or −17 for Te 5s. A shell may have gaps between its marks, so its centre is a mean and needn't be a level. Weight in a distant band can pull a mark far out, and the centre too.", "The shares of the highest filled and the lowest empty state are means over any states that are degenerate with them. Those within 0.3 eV can differ, since a flatter band nearby can outweigh that state.", "The rest of the states lies in shells that aren't named, such as most elements' outer s, or in no orbital, as between the atoms. Most metals' empty p shells aren't projected on, so their neighbours' counts and shares take in part of that weight.", "The d shell of Gd is wide enough to take in part of the neighbours' states, so its weight in the filled states can be too high.", "These states are calculated without spin–orbit coupling, which would split Br 4p, Gd 4f and Te 5p.", "The remaining notes are on the crystal's structure and ground state.", "The gap in r²SCAN is typically 20 to 30% too narrow, by our tests.", "r²SCAN can choose the wrong magnetic order, or give one to a crystal that really has none."], "caution": "The crystal's structure or ground state is in some doubt; see the notes after the results.", "values": {"filled_shells": {"Gd 5d": {"electrons_per_atom": 1.2, "centre_eV": -2.34, "lower_mark_eV": -4.4, "upper_mark_eV": -0.9}, "Gd 4f": {"electrons_per_atom": 7.1, "centre_eV": -2.46, "lower_mark_eV": -2.8, "upper_mark_eV": -1.8}, "Te 5s": {"electrons_per_atom": 1.3, "centre_eV": -8.25, "lower_mark_eV": -9.6, "upper_mark_eV": -1.1}, "Te 5p": {"electrons_per_atom": 1.9, "centre_eV": -4.3, "lower_mark_eV": -5.2, "upper_mark_eV": -1.4}, "Br 4p": {"electrons_per_atom": 5.5, "centre_eV": -1.08, "lower_mark_eV": -2.6, "upper_mark_eV": -0.3}, "O 2p": {"electrons_per_atom": 4.9, "centre_eV": -2.18, "lower_mark_eV": -4.7, "upper_mark_eV": -0.5}}, "shares_within_0.3_eV_of_the_valence_band_top_percent": {"O 2p": 45, "Br 4p": 43, "Gd 4f": 3, "Te 5s": 2, "Gd 5d": 2, "Te 5p": 2, "the rest": 2}, "shares_within_0.3_eV_of_the_conduction_band_bottom_percent": {"Te 5p": 51, "O 2p": 16, "Gd 5d": 9, "Gd 4f": 7, "Br 4p": 1, "the rest": 14}, "shares_of_the_highest_filled_state_percent": {"O 2p": 75, "Br 4p": 11, "Gd 4f": 8, "Gd 5d": 4, "the rest": 2}, "shares_of_the_lowest_empty_state_percent": {"Te 5p": 55, "O 2p": 16, "Gd 5d": 10, "Gd 4f": 3, "Br 4p": 1, "the rest": 15}}, "structure": {"cell": {"a": 12.487, "b": 5.581, "c": 10.329, "beta": 92.01}, "sites": [["Gd", "2a", 0, 0, 0], ["Gd", "4i", 0.293, 0, 0.0988], ["Gd", "4i", 0.3942, 0, 0.7804], ["Te", "4i", 0.0797, 0, 0.6823], ["Br", "2d", 0, 0.5, 0.5], ["Br", "4i", 0.1782, 0, 0.3574], ["O", "4i", 0.2212, 0, 0.7371], ["O", "8j", 0.0462, 0.2437, 0.8038], ["O", "8j", 0.1468, 0.2521, 0.0554]], "relaxed_in": "r²SCAN", "starting_structure": "a guess, made by putting other elements into another crystal's structure, and relaxing or resizing it with learned potentials"}, "ground_state": {"method": "r²SCAN", "program": "our DFT code", "energy_above_hull_meV_per_atom": 0, "magnetic_order": "antiferromagnetic", "kind_of_order_is_decided_in_this_method": false}, "notes_on_the_results": {"notes": ["The remaining notes are on the crystal's structure and ground state.", "The magnetic order is undecided, since the lowest states are too close to rank with confidence."]}, "run_times": {"this_property": ["Our DFT code, r²SCAN single point with density of states (40 atoms, 75 k-points, 605-point k-mesh for the density of states, spin-polarised): 9.2 min on 16 vCPUs (AMD EPYC)."]}}